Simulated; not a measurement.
{"series": "The ideal strength of C54 crystals in tension along [0 1 0]", "what_changes": "the crystal", "about": "These values are gathered from the members' own records, and the series may have further members that aren't given here. A pair of members is compared in the methods that have both. The methods disagree on it if two put it in opposite orders, each by more than any stated margin, and it's otherwise too close to tell if one is within that margin. Signs are counted likewise. A percentage is null where the mean size is within the margin. Agreement between methods doesn't show that they're right.", "quantities": [{"quantity": "the peak stress, in GPa", "methods_and_checks": [{"for": ["C54 TiSi2"], "about": "The ideal strength is the first peak of the true stress against the engineering strain, along a path that keeps the cell's periodicity and the symmetry that the load leaves. It is an upper bound for a crystal with no defects, and real ones usually fail far below it. Each functional followed its own path in VASP 6.6.1 (a patched build). On the cases calculated so far, the main method missed its check against published measurements, most of them taken from abstracts or at second hand: the limit in tension should be at least the strength of the best whiskers, nanowires and sheets, and was 2.4 times that at the median of 31 axes. But it was over 10% below in 5, mostly fcc metals along [1 1 0], whose measurements are themselves doubtful. Over all, the order was right in 84% of the pairs whose measurements differ by over 30%."}, {"for": ["C54 RuAl2"], "about": "The ideal strength is the first peak of the true stress against the engineering strain, along a path that keeps the cell's periodicity and the symmetry that the load leaves. It is an upper bound for a crystal with no defects, and real ones usually fail far below it. Each functional followed its own path in VASP 6.6.1 (a patched build), but any value of HSE06's is an estimate from a single point. On the cases calculated so far, the main method missed its check against published measurements, most of them taken from abstracts or at second hand: the limit in tension should be at least the strength of the best whiskers, nanowires and sheets, and was 2.4 times that at the median of 31 axes. But it was over 10% below in 5, mostly fcc metals along [1 1 0], whose measurements are themselves doubtful. Over all, the order was right in 84% of the pairs whose measurements differ by over 30%."}], "members": [{"member": "C54 TiSi2", "r2SCAN": 28.5, "PBEsol": 29.0, "RPBE": 25.3}, {"member": "C54 RuAl2", "note": "In r²SCAN the path becomes unstable at very roughly 10.2% strain and 23.8 GPa, which is 76% of its highest stress, by a long elastic wave that runs along about (1, 0, 0) in x, y and z and moves the atoms along (0, 1, 0), or else by a phonon at Γ, which is imaginary in the same test. The tests place it only between 23.5 and 26.7 GPa. Beyond that the crystal would leave this path. It may fail there, or turn into a less symmetric form that carries more, which wasn't followed.", "r2SCAN": 31.4, "PBEsol": 28.8, "RPBE": 25.7, "HSE06": 29.8}], "agreement": {"margin": 0.2, "all methods": {"on_each_member's_sign": {"agree": 2, "disagree": 0}, "on_each_pair's_order": {"agree": 0, "disagree": 0, "too_close_to_tell": 1}}, "PBEsol against r2SCAN": {"on_each_member's_sign": {"agree": 2, "disagree": 0}, "on_each_pair's_order": {"agree": 0, "disagree": 0, "too_close_to_tell": 1}, "mean_difference": -1.05, "mean_absolute_difference_as_percent_of_the_mean_size": 5.2, "mean_absolute_difference_in_changes_between_members_as_percent_of_their_mean_size": 106.9}, "RPBE against r2SCAN": {"on_each_member's_sign": {"agree": 2, "disagree": 0}, "on_each_pair's_order": {"agree": 1, "disagree": 0}, "mean_difference": -4.45, "mean_absolute_difference_as_percent_of_the_mean_size": 14.9, "mean_absolute_difference_in_changes_between_members_as_percent_of_their_mean_size": 86.2}}}, {"quantity": "the strain at the peak, in per cent", "methods_and_checks": [{"for": ["C54 TiSi2"], "about": "The ideal strength is the first peak of the true stress against the engineering strain, along a path that keeps the cell's periodicity and the symmetry that the load leaves. It is an upper bound for a crystal with no defects, and real ones usually fail far below it. Each functional followed its own path in VASP 6.6.1 (a patched build). On the cases calculated so far, the main method missed its check against published measurements, most of them taken from abstracts or at second hand: the limit in tension should be at least the strength of the best whiskers, nanowires and sheets, and was 2.4 times that at the median of 31 axes. But it was over 10% below in 5, mostly fcc metals along [1 1 0], whose measurements are themselves doubtful. Over all, the order was right in 84% of the pairs whose measurements differ by over 30%."}, {"for": ["C54 RuAl2"], "about": "The ideal strength is the first peak of the true stress against the engineering strain, along a path that keeps the cell's periodicity and the symmetry that the load leaves. It is an upper bound for a crystal with no defects, and real ones usually fail far below it. Each functional followed its own path in VASP 6.6.1 (a patched build), but any value of HSE06's is an estimate from a single point. On the cases calculated so far, the main method missed its check against published measurements, most of them taken from abstracts or at second hand: the limit in tension should be at least the strength of the best whiskers, nanowires and sheets, and was 2.4 times that at the median of 31 axes. But it was over 10% below in 5, mostly fcc metals along [1 1 0], whose measurements are themselves doubtful. Over all, the order was right in 84% of the pairs whose measurements differ by over 30%."}], "members": [{"member": "C54 TiSi2", "r2SCAN": 20.0, "PBEsol": 20.0, "RPBE": 20.0}, {"member": "C54 RuAl2", "note": "In r²SCAN the path becomes unstable at very roughly 10.2% strain and 23.8 GPa, which is 76% of its highest stress, by a long elastic wave that runs along about (1, 0, 0) in x, y and z and moves the atoms along (0, 1, 0), or else by a phonon at Γ, which is imaginary in the same test. The tests place it only between 23.5 and 26.7 GPa. Beyond that the crystal would leave this path. It may fail there, or turn into a less symmetric form that carries more, which wasn't followed.", "r2SCAN": 22.5, "PBEsol": 22.5, "RPBE": 20.0}], "agreement": {"margin": 2.0, "all methods": {"on_each_member's_sign": {"agree": 2, "disagree": 0}, "on_each_pair's_order": {"agree": 0, "disagree": 0, "too_close_to_tell": 1}}, "PBEsol against r2SCAN": {"on_each_member's_sign": {"agree": 2, "disagree": 0}, "on_each_pair's_order": {"agree": 1, "disagree": 0}, "mean_difference": 0.0, "mean_absolute_difference_as_percent_of_the_mean_size": 0.0, "mean_absolute_difference_in_changes_between_members_as_percent_of_their_mean_size": 0.0}, "RPBE against r2SCAN": {"on_each_member's_sign": {"agree": 2, "disagree": 0}, "on_each_pair's_order": {"agree": 0, "disagree": 0, "too_close_to_tell": 1}, "mean_difference": -1.25, "mean_absolute_difference_as_percent_of_the_mean_size": 5.9, "mean_absolute_difference_in_changes_between_members_as_percent_of_their_mean_size": 100.0}}}]}